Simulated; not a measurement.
{"series": "Adsorption of AlMe2Cl on metals with adsorbed O, beyond DFT", "what_changes": "the metal, with its usual cover of O", "about": "These values are gathered from the members' own records, and the series may have further members that aren't given here. A pair of members is compared in the methods that have both. The methods disagree on it if two put it in opposite orders, each by more than any stated margin, and it's otherwise too close to tell if one is within that margin. Signs are counted likewise. A percentage is null where the mean size is within the margin. Agreement between methods doesn't show that they're right.", "quantities": [{"quantity": "adsorption energy, in eV", "methods_and_checks": ["Plane-wave PAW DFT, with one adsorbate in a periodic slab's cell. A learned potential proposed the poses, r²SCAN+rVV10 relaxed the best, and the other functionals took its lowest structure, which they relaxed again on metals and left as it was elsewhere, so another form may be lower in them. Each value is for the lowest structure found in which the adsorbate stays whole, counted from the clean slab and the free adsorbate, and is negative for binding. A member that reacted in every start, or in effect in its lowest structure, is missing. Reactions weren't searched for and no barrier was calculated, so a member with no remark on a lower product may be only metastable too. Members can also differ in their cell, as each one's coverage shows, and unlike surfaces in their slab's thickness and in how fully they're ended. The methods beyond DFT are single points on r²SCAN+rVV10's structures. The RPA takes the whole slab and PBEsol's orbitals, and rSE adds renormalised single excitations. A CCSD(T)-corrected value is RPA+rSE's on the slab, or failing that r²SCAN+rVV10's, plus CCSD(T)'s difference from it on a capped cluster."], "members": [{"member": "Mo(110), with half a layer of O in threefold hollows (2×1)", "note": "0.9 per nm²; Al bonded to the surface's O at 1.83 Å; counted from the monomer, though its vapour can be largely dimers; the search also met a lower product of a reaction, at -2.75 eV in r²SCAN+rVV10; in r²SCAN+rVV10 its class is unchecked against measurements; in RPA its class is unchecked against measurements", "RPA": -1.88, "r²SCAN+rVV10": -2.13, "rev-vdW-DF2": -1.86, "vdW-DF2": -1.55}, {"member": "Ru(0001), with a quarter layer of O in hcp hollows (2×2)", "note": "1.0 per nm²; Cl bonded to the surface's Ru at 2.45 Å; counted from the monomer, though its vapour can be largely dimers; in r²SCAN+rVV10 its class is unchecked against measurements; in RPA its class is unchecked against measurements", "RPA": -1.99, "r²SCAN+rVV10": -2.34, "rev-vdW-DF2": -2.03, "vdW-DF2": -1.75}, {"member": "W(110), with half a layer of O in threefold hollows (2×1)", "note": "0.9 per nm²; Al bonded to the surface's O at 1.84 Å; counted from the monomer, though its vapour can be largely dimers; the search also met a lower product of a reaction, at -2.40 eV in r²SCAN+rVV10; in r²SCAN+rVV10 its class is unchecked against measurements; in RPA its class is unchecked against measurements", "RPA": -1.67, "r²SCAN+rVV10": -1.91, "rev-vdW-DF2": -1.66, "vdW-DF2": -1.31}], "agreement": {"margin": 0.05, "all methods": {"on_each_member's_sign": {"agree": 3, "disagree": 0}, "on_each_pair's_order": {"agree": 3, "disagree": 0}}, "r²SCAN+rVV10 against RPA": {"on_each_member's_sign": {"agree": 3, "disagree": 0}, "on_each_pair's_order": {"agree": 3, "disagree": 0}, "mean_difference": -0.28, "mean_absolute_difference_as_percent_of_the_mean_size": 15.2, "mean_absolute_difference_in_changes_between_members_as_percent_of_their_mean_size": 34.4}, "rev-vdW-DF2 against RPA": {"on_each_member's_sign": {"agree": 3, "disagree": 0}, "on_each_pair's_order": {"agree": 3, "disagree": 0}, "mean_difference": -0.00333, "mean_absolute_difference_as_percent_of_the_mean_size": 1.3, "mean_absolute_difference_in_changes_between_members_as_percent_of_their_mean_size": 18.7}, "vdW-DF2 against RPA": {"on_each_member's_sign": {"agree": 3, "disagree": 0}, "on_each_pair's_order": {"agree": 3, "disagree": 0}, "mean_difference": 0.31, "mean_absolute_difference_as_percent_of_the_mean_size": 16.8, "mean_absolute_difference_in_changes_between_members_as_percent_of_their_mean_size": 37.5}}}]}